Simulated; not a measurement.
{"formula": "RaSr2Y6O12", "space_group": "P-6", "property": "band gap", "method": {"name": "HSE06, without phonons or spin–orbit coupling, but for the values that name the coupling", "program": "dft", "known_error": "In our tests on crystals other than halides to which it gave 4 to 6 eV, HSE06 missed 14 measured band gaps by 0.4 eV on average, nearly always too narrow, and 28 edges of absorption by as much, either way."}, "notes": ["The change that spin–orbit coupling makes to the gap is from HSE06 made self-consistent with it.", "The remaining notes are on the crystal's structure and ground state.", "Nearly all the compounds of Ra from which the hull is built are copies of like elements' compounds, so a missing competing phase is likelier than usual."], "values": {"band_gap_eV": 4.49, "gap_type": "direct", "valence_top_at": "Γ", "conduction_bottom_at": "Γ", "least_direct_gap_eV": 4.49, "band_gap_with_spin_orbit_eV": 4.5, "least_direct_gap_with_spin_orbit_eV": 4.5}, "structure": {"cell": {"a": 10.341, "c": 3.439}, "sites": [["Ra", "1a", 0, 0, 0], ["Sr", "1c", "1/3", "2/3", 0], ["Sr", "1f", "2/3", "1/3", 0.5], ["Y", "3j", 0.3488, 0.0004, 0], ["Y", "3k", 0.0014, 0.6529, 0.5], ["O", "3j", 0.1166, 0.803, 0], ["O", "3j", 0.5233, 0.395, 0], ["O", "3k", 0.1231, 0.5204, 0.5], ["O", "3k", 0.2841, 0.1029, 0.5]], "relaxed_in": "r²SCAN", "starting_structure": "a guess, made by putting other elements into another crystal's structure, with its cell estimated from like compounds, by learned potentials and a fit to DFT's volumes"}, "ground_state": {"method": "r²SCAN", "program": "dft", "energy_above_hull_meV_per_atom": 8, "band_gap_eV": 3.61, "band_gap_with_spin_orbit_eV": 3.63, "magnetic_order": "none"}, "run_times": {"this_property": ["HSE06 single point with band energies (21 atoms, 24 k-points, bands at 2 k-points): 23 s on 32 vCPUs (AMD EPYC).", "HSE06 single point (21 atoms, 20 k-points): 22 s on 16 vCPUs (Intel Xeon).", "HSE06+SOC single point (21 atoms, 20 k-points): 4.6 min on 32 vCPUs (AMD EPYC).", "Together these used 2.8 vCPU-hours."]}}